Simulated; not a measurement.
{"property": "nucleation of a metal on a surface: a small cluster, flat against heaped", "metal": "Pt", "atoms": 2, "substrate": "monolayer MoS₂", "series": ["Pt clusters on monolayer MoS₂, by the number of atoms", "Clusters of 2 atoms on monolayer MoS₂, by the metal", "Clusters of 2 Pt atoms, by the substrate"], "slab": "It's one free-standing layer. Its cell has 48 atoms.", "method": "Plane-wave PAW DFT, with a dipole correction, a 2×2 k-mesh and 0.03 eV of Gaussian smearing, from which the energies are extrapolated to none. r²SCAN+rVV10 (cutoff 570 eV) chose the structures. PBEsol (420 eV) and rev-vdW-DF2 (420 eV) relaxed those again wherever they give a value, with no wider search. Each of these has its own lattice constant. HSE06+D3(BJ) (420 eV) gives single points on r²SCAN+rVV10's structures. In the DFT code each final energy had a search for lower electronic states with collinear spins, which doesn't try every magnetic order. There is no spin–orbit, zero-point or thermal term, and no vibrations were calculated. The free atom is in each method's lowest state, which needn't be the real atom's.", "search": "The learned potentials PET-MAD-S v1.6.0 and PET-OMat-S v1.0.0 (with D3) and a third one relaxed 350 random, grown and altered starts, and any that split or came within 4.3 Å of its periodic image was dropped. r²SCAN+rVV10 at 450 eV on a 1×1 k-mesh shifted off Γ began to relax 16 of their low structures, and went on with 7, of which 3 had the full settings. A potential also chose some of the relaxations' steps, but every structure here ends on DFT's own forces (at most 0.06 eV/Å, or 0.08 in the other relaxed methods).", "definitions": "A cluster is heaped if an atom sits on top of others, or stands over 1.2 Å above one and clearly further from the slab, so an upright one counts. Any other is called flat, and can be tilted, puckered or even three-dimensional. Either may be a saddle. One under which a bond of the slab has parted counts apart, as reacted. Reactions, alloying and defects weren't searched for. But for their difference, the energies are of the lower of flat and heaped, and a positive binding is a gain.", "known_errors": "This method missed our own marks against measurements. In r²SCAN+rVV10, dimers' binding on metals had a median error of 47% (0.09 eV; always guessing the measured median gives 34%), too strong in 6 of 14, with the right sign in 10 of 11 changes over 0.1 eV. Lone atoms' binding, nearly all on metals, had a median error of 26% (0.53 eV; always guessing the measured median gives 15%), too strong in 21 of 26, with the right sign in 48 of 62 changes over 0.1 eV. Whether the flat cluster of six is the lower gave the observed wetting in 50 of 59 pairs, and wrongly said 'wets' in 9 and 'does not wet' in 0, while guessing that metals alone are wetted gets 50. No nitride, silica or passivated face was among these. A search of twice the effort from another seed, on 25 random pairs of this sort, ended over 0.1 eV lower for 8 of 129 structures and as much higher for 1 (by at most 1.2 eV, or 11% of that one's binding against free atoms). It found 6 forms that the first hadn't, and missed 3. With a denser mesh (and a metal one layer thicker) or a wider sheet, the binding per atom of 12 clusters of four against free atoms moved by at most 0.09 eV (2%). Heaped less flat moved by at most 0.11 eV (10% of its mean size), but for one case whose new search missed the lowest heap, by 2.0 eV.", "doubts": ["Some of these results are doubtful; see the notes after them."], "energies_eV": {"heaped less flat, for the whole cluster (positive if flat is lower)": {"r²SCAN+rVV10": 0.69, "PBEsol": 1.05, "rev-vdW-DF2": 0.67, "HSE06+D3(BJ)": 1.1}, "binding per atom, against lone adatoms": {"r²SCAN+rVV10": 0.16, "PBEsol": 0.16, "rev-vdW-DF2": 0.15, "HSE06+D3(BJ)": 0.12}, "binding of the last atom, against a lone adatom": {"r²SCAN+rVV10": 0.32, "PBEsol": 0.32, "rev-vdW-DF2": 0.3, "HSE06+D3(BJ)": 0.25}, "energy per atom over the bulk metal": {"r²SCAN+rVV10": 2.84, "PBEsol": 2.65, "rev-vdW-DF2": 2.67}, "binding per atom, against free atoms": {"r²SCAN+rVV10": 3.27, "PBEsol": 3.77, "rev-vdW-DF2": 3.23, "HSE06+D3(BJ)": 3.12}}, "agreement_on_the_sign": {"heaped less flat, for the whole cluster (positive if flat is lower)": "all 4 methods agree", "binding per atom, against lone adatoms": "all 4 methods agree"}, "structures_in_r²SCAN+rVV10": {"surface_cell_ang": [[12.69, 0.0], [6.34, 10.99]], "flat": {"shape": "a line", "raised_atoms": 0, "distances_between_neighbours_ang": [2.84], "each_atom's_nearest_in_the_slab_ang": ["S 2.22, S 2.30, S 2.40", "S 2.22, S 2.30, S 2.41"], "heights_over_the_clean_slab's_highest_atom_but_H_ang": [1.3, 1.3], "largest_move_of_a_slab_atom_but_H_ang": 0.17, "bader_charge_e": 0.11, "atoms'_Hirshfeld_moments_muB": [0.0, 0.0], "moment_of_the_cell_muB": 0.0, "highest_filled_and_lowest_empty_level_on_the_mesh_from_the_vacuum_eV": [-5.44, -4.37], "binding_within_the_cluster_lifted_off_and_frozen_eV": 2.24, "binding_of_that_frozen_cluster_to_the_slab_eV": 4.3, "distance_to_its_periodic_image_ang": 9.9, "atoms_from_its_middle_ang": ["Pt 0.71 -1.23 0.00", "Pt -0.71 1.23 0.00"], "nearest_slab_atoms_ang": ["S -0.96 -0.55 -1.30", "S 0.86 2.35 -1.25", "S 2.46 -0.42 -1.25", "S 0.78 -3.30 -1.21", "S -2.47 2.33 -1.21", "Mo 0.78 -1.40 -2.82", "Mo -0.83 1.38 -2.82"]}, "heaped": {"shape": "a line", "raised_atoms": 1, "distances_between_neighbours_ang": [2.36], "each_atom's_nearest_in_the_slab_ang": ["S 4.17", "S 2.36, S 2.36, S 2.36"], "heights_over_the_clean_slab's_highest_atom_but_H_ang": [3.76, 1.4], "largest_move_of_a_slab_atom_but_H_ang": 0.13, "bader_charge_e": -0.02, "atoms'_Hirshfeld_moments_muB": [1.2, 0.4], "moment_of_the_cell_muB": 2.0, "highest_filled_and_lowest_empty_level_on_the_mesh_from_the_vacuum_eV": [-5.64, -5.0], "binding_within_the_cluster_lifted_off_and_frozen_eV": 3.66, "binding_of_that_frozen_cluster_to_the_slab_eV": 2.19, "distance_to_its_periodic_image_ang": 12.7, "atoms_from_its_middle_ang": ["Pt 0.00 -0.01 1.18", "Pt 0.00 0.01 -1.18"], "nearest_slab_atoms_ang": ["S 0.00 -1.94 -2.52", "S -1.69 0.98 -2.52", "S 1.68 0.98 -2.52", "Mo 0.00 0.01 -4.05"]}}, "states_in_HSE06+D3(BJ)": {"flat": {"moment_of_the_cell_muB": 0.0, "highest_filled_and_lowest_empty_level_on_the_mesh_from_the_vacuum_eV": [-5.65, -4.05]}, "heaped": {"moment_of_the_cell_muB": 2.0, "highest_filled_and_lowest_empty_level_on_the_mesh_from_the_vacuum_eV": [-5.81, -4.61]}, "clean slab": {"band_edges_from_the_vacuum_on_a_3x3_mesh_through_Gamma_eV": [-6.38, -4.23]}, "D3's_part_of_heaped_less_flat_which_can_jump_with_coordination_eV": 0.45}, "lone_adatom": {"binding_against_the_free_atom_eV": {"r²SCAN+rVV10": 3.11, "PBEsol": 3.61, "rev-vdW-DF2": 3.08, "HSE06+D3(BJ)": 3.0}, "in_r²SCAN+rVV10": {"each_atom's_nearest_in_the_slab_ang": ["S 2.28, S 2.28, S 2.28"], "heights_over_the_clean_slab's_highest_atom_but_H_ang": [1.21], "largest_move_of_a_slab_atom_but_H_ang": 0.17, "bader_charge_e": 0.09, "atoms'_Hirshfeld_moments_muB": [0.0], "moment_of_the_cell_muB": 0.0, "highest_filled_and_lowest_empty_level_on_the_mesh_from_the_vacuum_eV": [-5.75, -4.12]}}, "free_atom's_unpaired_electrons": {"r²SCAN+rVV10": 2.0, "PBEsol": 2.0, "rev-vdW-DF2": 2.0, "HSE06+D3(BJ)": 2.0}, "bulk_metal_cohesive_energy_eV": {"r²SCAN+rVV10": 6.11, "PBEsol": 6.41, "rev-vdW-DF2": 5.9}, "clean_slab_in_r²SCAN+rVV10": {"band_edges_from_the_vacuum_on_a_3x3_mesh_through_Gamma_eV": [-6.16, -4.39]}, "notes_on_the_results": {"doubts": ["The program questioned the state or energy of the free atom in PBEsol (fractionally_occupied_shell) and the free atom in rev-vdW-DF2 (fractionally_occupied_shell)."]}, "run_times": ["relaxations with a learned potential, and not DFT, 6 runs (49 to 50 atoms): 1 to 7 s each on one shared H100.", "search for a cluster's structures on the learned potential PET-MAD-S v1.6.0, 2 runs (49 to 50 atoms): 61 to 156 s each on 8 vCPUs (AMD EPYC).", "search for a cluster's structures on the learned potential PET-OMat-S v1.0.0, 2 runs (49 to 50 atoms): 73 to 177 s each on 8 vCPUs (AMD EPYC, Intel Xeon).", "r²SCAN+rVV10 points of a first look at a cluster, in the DFT code, 10 runs (49 to 50 atoms): 59 to 167 s each on 8 vCPUs (AMD EPYC, Intel Xeon).", "r²SCAN+rVV10 points of a first look at a cluster (first steps chosen on PET-MAD-S v1.6.0, corrected to them), in the DFT code, 5 runs (49 to 50 atoms): 99 to 147 s each on 8 vCPUs (AMD EPYC, Intel Xeon).", "r²SCAN+rVV10 points of a first look at a cluster (first steps chosen on PET-OMat-S v1.0.0, corrected to them), in the DFT code, 7 runs (49 to 50 atoms): 60 to 208 s each on 8 vCPUs (AMD EPYC, Intel Xeon).", "r²SCAN+rVV10 points that relax a cluster, in the DFT code, 3 runs (49 to 50 atoms): 39 to 58 s each on 8 vCPUs (AMD EPYC).", "r²SCAN+rVV10 points that relax a cluster (first steps chosen on PET-OMat-S v1.0.0, corrected to them), in the DFT code, 3 runs (50 atoms): 105 to 219 s each on 8 vCPUs (AMD EPYC, Intel Xeon).", "r²SCAN+rVV10 points that relax a cluster (first steps chosen on PET-MAD-S v1.6.0, corrected to them), in the DFT code, 3 runs (49 to 50 atoms): 41 to 78 s each on 8 vCPUs (AMD EPYC, Intel Xeon).", "r²SCAN+rVV10 points that relax a cluster, with the search for lower states, in the DFT code, 3 runs (49 to 50 atoms): 206 to 349 s each on 16 vCPUs (AMD EPYC, Intel Xeon).", "r²SCAN+rVV10 points that relax a cluster, with the search for lower states (first steps chosen on PET-MAD-S v1.6.0, corrected to them), in the DFT code (50 atoms): 521 s on 16 vCPUs (AMD EPYC).", "PBEsol points that relax a cluster, with the search for lower states, in the DFT code, 2 runs (49 to 50 atoms): 33 to 153 s each on 16 vCPUs (AMD EPYC, Intel Xeon).", "rev-vdW-DF2 points that relax a cluster, with the search for lower states, in the DFT code, 2 runs (49 to 50 atoms): 60 to 78 s each on 16 vCPUs (AMD EPYC).", "HSE06+D3(BJ) single point of a cluster on its slab, with the search for lower states, in the DFT code, 3 runs (49 to 50 atoms): 25 to 51 s each on one H200.", "r²SCAN+rVV10 single points of a cluster lifted off its slab, with the search for lower states, in the DFT code, 2 runs (2 atoms): 112 to 601 s each on 8 vCPUs (Intel Xeon).", "PBEsol points that relax a cluster, with the search for lower states (first steps chosen on PET-MAD-S v1.6.0, corrected to them), in the DFT code (50 atoms): 68 s on 16 vCPUs (AMD EPYC).", "rev-vdW-DF2 points that relax a cluster, with the search for lower states (first steps chosen on PET-MAD-S v1.6.0, corrected to them), in the DFT code (50 atoms): 107 s on 16 vCPUs (AMD EPYC).", "r²SCAN+rVV10 scan of a sheet's lattice constant in the DFT code (3 atoms): 13 s on 8 vCPUs (AMD EPYC).", "r²SCAN+rVV10 relaxation of a clean slab (48 atoms): 125 s on 16 vCPUs (AMD EPYC).", "test of whether clusters break a slab's bonds, on the learned potential PET-MAD-S v1.6.0 (52 atoms): 84 s on 4 vCPUs (AMD EPYC).", "test of whether clusters break a slab's bonds, on the learned potential PET-OMat-S v1.0.0 (52 atoms): 73 s on 4 vCPUs (AMD EPYC).", "drawing of a cluster's random starts, 14 runs (49 to 54 atoms): 2 to 3 s each on 4 vCPUs (AMD EPYC).", "PBEsol scan of a sheet's lattice constant in the DFT code (3 atoms): 12 s on 8 vCPUs (AMD EPYC).", "PBEsol relaxation of a clean slab, 2 runs (48 atoms): 7 to 36 s each on 16 vCPUs (AMD EPYC).", "rev-vdW-DF2 scan of a sheet's lattice constant in the DFT code (3 atoms): 16 s on 8 vCPUs (AMD EPYC).", "rev-vdW-DF2 relaxation of a clean slab, 2 runs (48 atoms): 13 to 48 s each on 16 vCPUs (AMD EPYC).", "r²SCAN+rVV10 single point of a clean slab, with the search for lower states, in the DFT code (48 atoms): 446 s on 16 vCPUs (AMD EPYC).", "r²SCAN+rVV10 states of a free atom in the DFT code (1 atoms): 323 s on 8 vCPUs (AMD EPYC).", "r²SCAN+rVV10 relaxation of a bulk metal in the DFT code (1 atoms): 10 s on 8 vCPUs (AMD EPYC).", "r²SCAN+rVV10 single point of a clean slab, for its band edges, in the DFT code (48 atoms): 11 s on one H200.", "PBEsol single point of a clean slab, with the search for lower states, in the DFT code (48 atoms): 35 s on 16 vCPUs (AMD EPYC).", "PBEsol states of a free atom in the DFT code (1 atoms): 16 s on 8 vCPUs (AMD EPYC).", "PBEsol relaxation of a bulk metal in the DFT code (1 atoms): 7 s on 8 vCPUs (AMD EPYC).", "rev-vdW-DF2 single point of a clean slab, with the search for lower states, in the DFT code (48 atoms): 43 s on 16 vCPUs (AMD EPYC).", "rev-vdW-DF2 states of a free atom in the DFT code (1 atoms): 41 s on 8 vCPUs (AMD EPYC).", "rev-vdW-DF2 relaxation of a bulk metal in the DFT code (1 atoms): 9 s on 8 vCPUs (AMD EPYC).", "HSE06+D3(BJ) single point of a clean slab, with the search for lower states, in the DFT code (48 atoms): 298 s on 32 vCPUs (AMD EPYC).", "HSE06+D3(BJ) states of a free atom in the DFT code (1 atoms): 63 s on 8 vCPUs (AMD EPYC).", "HSE06+D3(BJ) single point of a clean slab, for its band edges, in the DFT code (48 atoms): 9 s on one H200."]}